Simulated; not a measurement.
{"series": "Ordered monolayers: R = 1H,1H,2H,2H-perfluorohexyl; bare Mo(110); 3.58 molecules per nm²", "what_changes": "the head", "about": "These values are gathered from the members' own records, and the series may have further members that aren't given here. A pair of members is compared in the methods that have both. The methods disagree on it if two put it in opposite orders, each by more than any stated margin, and it's otherwise too close to tell if one is within that margin. Signs are counted likewise. A percentage is null where the mean size is within the margin. Agreement between methods doesn't show that they're right.", "quantities": [{"quantity": "the energy of the equation, per molecule, in eV", "methods_and_checks": ["Plane-wave PAW DFT in VASP 6.6.1, at 0 K with no vibrations. rev-vdW-DF2 relaxed the structures, and r²SCAN+rVV10, optB88-vdW and BEEF-vdW are single points on those. These calculations missed our marks against measured monolayers, as their changes of work function are off by 69 to 87%, mostly too negative, and their energies are unchecked. A second, harder search of 55 random layers found a packing over 0.1 eV lower for 3 of them, by up to 0.3 eV (16%). It moved their changes of work function, which depend strongly on the packing, by about 0.14 eV (12%) on average, and by up to 1.6 eV."], "members": [{"member": "R–COOH → RCOO* + ½ H₂", "note": "A carboxylate has bent over, and binds through its carbon too, with two single C–O bonds. Its dipole is unlike the upright form's.", "rev-vdW-DF2": -2.71, "r²SCAN+rVV10": -3.01, "optB88-vdW": -3.0, "BEEF-vdW": -2.23}, {"member": "R–PO(OH)₂ → RPO₃H* + ½ H₂", "rev-vdW-DF2": -3.09, "r²SCAN+rVV10": -3.36, "optB88-vdW": -3.47, "BEEF-vdW": -2.78}, {"member": "R–SH → RS* + ½ H₂", "rev-vdW-DF2": -2.83, "r²SCAN+rVV10": -3.1, "optB88-vdW": -3.02, "BEEF-vdW": -2.62}], "agreement": {"margin": 0.1, "all methods": {"on_each_member's_sign": {"agree": 3, "disagree": 0}, "on_each_pair's_order": {"agree": 2, "disagree": 0, "too_close_to_tell": 1}}, "r²SCAN+rVV10 against rev-vdW-DF2": {"on_each_member's_sign": {"agree": 3, "disagree": 0}, "on_each_pair's_order": {"agree": 2, "disagree": 0, "too_close_to_tell": 1}, "mean_difference": -0.28, "mean_absolute_difference_as_percent_of_the_mean_size": 9.7, "mean_absolute_difference_in_changes_between_members_as_percent_of_their_mean_size": 7.9}, "optB88-vdW against rev-vdW-DF2": {"on_each_member's_sign": {"agree": 3, "disagree": 0}, "on_each_pair's_order": {"agree": 2, "disagree": 0, "too_close_to_tell": 1}, "mean_difference": -0.287, "mean_absolute_difference_as_percent_of_the_mean_size": 10.0, "mean_absolute_difference_in_changes_between_members_as_percent_of_their_mean_size": 50.0}, "BEEF-vdW against rev-vdW-DF2": {"on_each_member's_sign": {"agree": 3, "disagree": 0}, "on_each_pair's_order": {"agree": 3, "disagree": 0}, "mean_difference": 0.333, "mean_absolute_difference_as_percent_of_the_mean_size": 11.6, "mean_absolute_difference_in_changes_between_members_as_percent_of_their_mean_size": 71.1}}}, {"quantity": "the change of work function, in eV", "methods_and_checks": ["Plane-wave PAW DFT in VASP 6.6.1, at 0 K with no vibrations. rev-vdW-DF2 relaxed the structures, and r²SCAN+rVV10, optB88-vdW and BEEF-vdW are single points on those. These calculations missed our marks against measured monolayers, as their changes of work function are off by 69 to 87%, mostly too negative, and their energies are unchecked. A second, harder search of 55 random layers found a packing over 0.1 eV lower for 3 of them, by up to 0.3 eV (16%). It moved their changes of work function, which depend strongly on the packing, by about 0.14 eV (12%) on average, and by up to 1.6 eV."], "members": [{"member": "R–COOH → RCOO* + ½ H₂", "note": "A carboxylate has bent over, and binds through its carbon too, with two single C–O bonds. Its dipole is unlike the upright form's.", "rev-vdW-DF2": 0.8, "r²SCAN+rVV10": 0.74, "optB88-vdW": 0.87, "BEEF-vdW": 0.98}, {"member": "R–PO(OH)₂ → RPO₃H* + ½ H₂", "rev-vdW-DF2": -0.17, "r²SCAN+rVV10": -0.24, "optB88-vdW": -0.15, "BEEF-vdW": -0.02}, {"member": "R–SH → RS* + ½ H₂", "rev-vdW-DF2": 0.09, "r²SCAN+rVV10": 0.02, "optB88-vdW": 0.13, "BEEF-vdW": 0.25}], "agreement": {"margin": 0.3, "all methods": {"on_each_member's_sign": {"agree": 1, "disagree": 0, "too_close_to_tell": 2}, "on_each_pair's_order": {"agree": 2, "disagree": 0, "too_close_to_tell": 1}}, "r²SCAN+rVV10 against rev-vdW-DF2": {"on_each_member's_sign": {"agree": 1, "disagree": 0, "too_close_to_tell": 2}, "on_each_pair's_order": {"agree": 2, "disagree": 0, "too_close_to_tell": 1}, "mean_difference": -0.0667, "mean_absolute_difference_as_percent_of_the_mean_size": 18.9, "mean_absolute_difference_in_changes_between_members_as_percent_of_their_mean_size": 1.0}, "optB88-vdW against rev-vdW-DF2": {"on_each_member's_sign": {"agree": 1, "disagree": 0, "too_close_to_tell": 2}, "on_each_pair's_order": {"agree": 2, "disagree": 0, "too_close_to_tell": 1}, "mean_difference": 0.0433, "mean_absolute_difference_as_percent_of_the_mean_size": 12.3, "mean_absolute_difference_in_changes_between_members_as_percent_of_their_mean_size": 5.2}, "BEEF-vdW against rev-vdW-DF2": {"on_each_member's_sign": {"agree": 1, "disagree": 0, "too_close_to_tell": 2}, "on_each_pair's_order": {"agree": 2, "disagree": 0, "too_close_to_tell": 1}, "mean_difference": 0.163, "mean_absolute_difference_as_percent_of_the_mean_size": 46.2, "mean_absolute_difference_in_changes_between_members_as_percent_of_their_mean_size": 3.1}}}]}